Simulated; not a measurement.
{"formula": "Ag3Sn5P6", "space_group": "I-43m", "property": "electric field gradients and quadrupole couplings", "method": {"name": "r²SCAN", "program": "dft", "known_error": "In our tests on 74 crystals, 83 quadrupole couplings of various elements lay typically 10% from the measured ones, and within 25% four times in five, though small ones can be far off."}, "notes": ["The gradients are for atoms at rest. Vzz is the tensor's principal value of largest size. A site's number counts its element's sites in the structure's order.", "Spin–orbit coupling is left out, which can move the gradients at and beside Sn. In our tests it moved some heavy elements' by next to nothing, and Bi's in Bi₂Se₃ by over half."], "caution": "Some of these results are doubtful; see the notes after them.", "values": {"sites": {"Ag": {"Vzz_1e21_V_per_m2": 8.56, "asymmetry": 0.5, "Vzz_axis": "along ⟨110⟩"}, "Sn1": {"Vzz_1e21_V_per_m2": -13.9, "asymmetry": 0.0}, "Sn2": {"Vzz_1e21_V_per_m2": 0.71, "asymmetry": 0.0}, "P": {"Vzz_1e21_V_per_m2": -3.29, "asymmetry": 0.91}}}, "structure": {"cell": {"a": 10.925}, "sites": [["Ag", "12e", 0.1871, 0, 0], ["Sn", "8c", 0.2131, 0.2131, 0.2131], ["Sn", "12d", 0.25, 0.5, 0], ["P", "24g", 0.1225, 0.1225, 0.6489]], "relaxed_in": "r²SCAN", "starting_structure": "a guess, made by putting other elements into another crystal's structure, and relaxing or resizing it with learned potentials"}, "ground_state": {"method": "r²SCAN", "program": "dft", "energy_above_hull_meV_per_atom": 19, "magnetic_order": "none"}, "notes_on_the_results": {"notes": ["By Löwdin's projections, Ag's d orbitals hold 9.84 electrons, and dxy + dx²−y² − (dxz + dyz)/2 − dz² is −0.02, with z along the axis of Vzz. These counts move charge from anions to cations, so they compare only between sites with like neighbours, and to about 0.03 electron. A positive imbalance makes Vzz more positive, but uneven p orbitals, which aren't counted, often outweigh it.", "Where the asymmetry is near 1, Vzz's sign and axis say little.", "The remaining notes are on the crystal's structure and ground state.", "At its size, the gap in r²SCAN is typically 20 to 40% too narrow, by our tests, and can be under half the real one."]}, "run_times": {"this_property": ["r²SCAN single point with electric field gradients (28 atoms, 4×4×4 k-mesh): 54 s on 4 vCPUs (Intel Xeon).", "r²SCAN single point (28 atoms, 4×4×4 k-mesh): 78 s on 4 vCPUs (Intel Xeon).", "Together these used 8.8 vCPU-minutes."]}}